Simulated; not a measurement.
{"formula": "La2MnIn8", "space_group": "P4/mmm", "property": "Bader charges", "method": {"name": "r²SCAN, with Bader's analysis of the density", "program": "our DFT code", "known_error": "In our tests on over 100 crystals, our DFT code's and VASP's mean charges of an element differed by 0.01 e in the median, and by about 0.3 e at most, in perchlorates, where our DFT code's match a calculation with all the electrons."}, "notes": ["Sites are numbered by element in the order of the structure's list, and are given only where an element's atoms differ by 0.05 e or more.", "A Bader charge is not an oxidation state: in a salt it's usually smaller, and in an alloy it also counts how the atoms share the space.", "Our own script averages the atoms' charges, and gives any maximum of the density on a bond between two like atoms of a non-metal or metalloid to those atoms.", "Electrons between the atoms, as in an electride, count as an atom's unless the density has a maximum there.", "The remaining notes are on the crystal's structure and ground state.", "r²SCAN can give a metal moments that are too large, or that the real one lacks, and can choose the wrong order."], "structure": {"cell": {"a": 4.792, "c": 12.436}, "sites": [["La", "2g", 0, 0, 0.3077], ["Mn", "1a", 0, 0, 0], ["In", "2e", 0, 0.5, 0.5], ["In", "2h", 0.5, 0.5, 0.3092], ["In", "4i", 0, 0.5, 0.122]], "relaxed_in": "r²SCAN", "starting_structure": "a guess, made by putting other elements into a known structure and scaling its cell"}, "values": {"mean_charges_e": {"La": 1.25, "Mn": 0.25, "In": -0.34}, "charges_of_unlike_sites_e": {"In1": -0.4, "In2": -0.4, "In3": -0.28}, "mean_basin_volumes_Å3": {"La": 23.6, "Mn": 16.1, "In": 27.8}}, "ground_state": {"method": "r²SCAN", "program": "our DFT code", "energy_above_hull_meV_per_atom": 0, "magnetic_order": "antiferromagnetic"}, "run_times": {"this_property": ["Our DFT code, r²SCAN single point with Bader charges (22 atoms, 162 k-points, spin-polarised): 1.7 min on 16 vCPUs (Intel Xeon)."]}}